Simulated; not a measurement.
{"formula": "VFe4AlSi2", "space_group": "R-3m", "property": "elastic stiffness", "method": {"name": "r²SCAN, from the stresses under strains of about 1% with the atoms relaxed, at 0 K", "program": "dft", "known_error": "In our tests of r²SCAN on semiconductors and insulators without moments, the bulk modulus was typically 6% from the measured one (167 crystals), and the shear modulus 4%, mostly too high (57)."}, "notes": ["The constants are the independent ones, in Voigt's notation, with x along a and y in the plane of a and b.", "The first three moduli are a polycrystal's, as Hill's means of Reuss's and Voigt's bounds, and they give the sound speeds and the Debye temperature. The hydrostatic bulk modulus is a single crystal's, in the limit of zero pressure. The minimum conductivity is Cahill's estimate of what vibrations alone would carry in the same solid fully disordered, at high temperature, and isn't the crystal's.", "An elastically stable crystal can still have unstable vibrations.", "The remaining notes are on the crystal's structure and ground state.", "In an intermetallic compound, boride, carbide or silicide of a transition metal, the gap in r²SCAN can be too wide as well as too narrow."], "values": {"bulk_modulus_GPa": 262, "shear_modulus_GPa": 175, "young_modulus_GPa": 430, "poisson_ratio": 0.23, "elastically_stable": true, "elastic_constants_GPa": {"C11": 499, "C12": 145, "C13": 145, "C33": 492, "C44": 174, "C14": 0.2}, "density_g_per_cm3": 6.95, "hydrostatic_bulk_modulus_GPa": 262, "bulk_modulus_bounds_GPa": [262, 262], "shear_modulus_bounds_GPa": [175, 175], "universal_anisotropy_index": 0.0, "bulk_over_shear_modulus": 1.49, "young_moduli_along_x_y_z_GPa": [434, 434, 427], "linear_compressibilities_along_x_y_z_per_TPa": [1.26, 1.26, 1.29], "longitudinal_sound_speed_km_per_s": 8.44, "transverse_sound_speed_km_per_s": 5.02, "mean_sound_speed_km_per_s": 5.56, "debye_temperature_K": 752, "minimum_lattice_thermal_conductivity_W_per_m_K": 2.1}, "structure": {"cell": {"a": 3.92, "c": 19.24}, "sites": [["V", "3a", 0, 0, 0], ["Fe", "6c", 0, 0, 0.1236], ["Fe", "6c", 0, 0, 0.3732], ["Al", "3b", 0, 0, 0.5], ["Si", "6c", 0, 0, 0.2486]], "relaxed_in": "r²SCAN", "starting_structure": "a guess, made by putting other elements into another crystal's structure, and relaxing or resizing it with learned potentials"}, "ground_state": {"method": "r²SCAN", "program": "dft", "energy_above_hull_meV_per_atom": 0, "magnetic_order": "none"}, "run_times": {"this_property": ["r²SCAN relaxation in a fixed cell for the elastic constants, 4 runs (8 atoms, 784 k-points, 3 steps): 15 to 20 s each on 16 vCPUs (AMD EPYC), summing to 70 s."]}}